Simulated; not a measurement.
{"material": "amorphous Si₅₈Y₃₀Sc₁₂ oxynitride with 5% N", "family": "silicate, aluminate and oxynitride glasses", "design": {"Al": 0, "Mg": 0, "Sr": 0, "La": 0, "Y": 30, "Sc": 12, "Ta": 0, "Ti": 0, "nitrogen": 5}, "nominal_atomic_percent": {"Si": 21.12, "Y": 10.92, "Sc": 4.37, "O": 60.41, "N": 3.18}, "method": "One small cell of this glass, which a learned potential quenched from the melt. r²SCAN in the DFT code relaxed the atoms without spin, in a cell whose volume the potential had set, and HSE06 was run on the result. A gap lies between a cell's highest filled and lowest empty levels at Γ, so tail and defect states count. The formation energy is from the elements' crystals and O₂ and N₂ molecules, with no correction. The quench is many orders of magnitude faster than any real melt's, and the glass has no hydrogen or pores, so a deposited film may be denser or lighter. This composition may crystallise, unmix or lose nitrogen when it is really melted.", "check_against_measurements": "None of these values has been checked against measurements.", "atoms_in_the_cell": {"N": 3, "O": 49, "Sc": 4, "Si": 17, "Y": 9}, "shows_crystalline_order": false, "formation_energy_ev_per_atom": -3.155, "r2scan_gap_ev": 3.743, "hse06_gap_ev": 4.859, "relaxation": {"converged": true, "steps": 6, "energy_change_ev": -0.097, "largest_force_left_ev_per_angstrom": 0.06}, "structure_from_the_learned_potential": {"cubic_cell_side_angstrom": 10.326, "positions_angstrom": {"N": [[4.927, 6.354, 2.647], [8.221, 0.561, 1.134], [9.467, 1.973, 9.259]], "O": [[7.064, 0.118, 5.139], [9.34, 5.433, 6.313], [9.173, 2.891, 1.639], [1.739, 1.343, 4.949], [4.24, 7.326, 7.658], [9.695, 4.364, 9.136], [1.528, 6.555, 6.319], [8.688, 5.748, 3.927], [4.232, 4.722, 0.506], [3.818, 8.835, 2.965], [6.171, 3.278, 3.006], [6.777, 8.177, 9.071], [9.709, 0.597, 3.992], [1.779, 5.597, 3.949], [0.987, 7.795, 8.511], [3.557, 7.259, 4.973], [7.538, 0.986, 7.596], [6.707, 5.329, 5.571], [2.428, 6.407, 1.498], [7.19, 8.401, 1.205], [5.491, 9.644, 7.151], [1.063, 9.971, 10.201], [3.644, 2.008, 3.074], [6.039, 0.36, 2.562], [3.583, 4.773, 5.899], [8.396, 8.595, 3.544], [0.165, 5.192, 1.934], [8.147, 3.263, 4.975], [3.308, 1.255, 0.35], [1.637, 1.882, 8.695], [5.462, 10.155, 0.264], [4.273, 7.204, 10.256], [1.764, 0.377, 2.486], [9.994, 1.253, 6.596], [1.114, 2.982, 3.021], [0.777, 9.293, 5.63], [6.005, 5.115, 8.343], [8.533, 6.612, 8.645], [3.061, 9.923, 8.594], [1.129, 3.244, 0.44], [1.654, 4.457, 8.468], [7.643, 6.083, 0.539], [9.527, 9.722, 8.292], [5.488, 1.901, 6.157], [9.447, 8.248, 0.11], [8.063, 8.119, 6.005], [7.091, 2.929, 0.089], [0.506, 7.639, 2.907], [5.991, 8.035, 4.408]], "Sc": [[0.126, 5.856, 7.992], [3.933, 0.158, 2.014], [4.88, 8.877, 9.093], [7.675, 4.7, 9.363]], "Si": [[0.352, 0.53, 5.309], [8.475, 2.032, 0.325], [2.055, 1.709, 3.386], [4.535, 7.621, 3.689], [0.134, 8.908, 9.306], [7.945, 7.512, 10.014], [1.237, 6.248, 2.54], [7.369, 8.888, 4.76], [8.257, 4.837, 5.233], [6.773, 10.0, 1.233], [6.299, 0.598, 6.598], [9.124, 0.948, 7.946], [2.288, 0.682, 9.555], [0.66, 3.2, 9.185], [0.326, 3.6, 1.764], [2.634, 5.906, 5.296], [4.029, 6.224, 1.204]], "Y": [[7.22, 6.628, 2.598], [6.512, 6.983, 7.166], [9.962, 7.355, 5.011], [5.318, 3.643, 4.992], [3.818, 5.382, 8.612], [10.127, 9.636, 2.128], [2.561, 8.56, 6.899], [5.066, 2.867, 1.244], [7.784, 1.755, 3.453]]}}, "structure_relaxed_by_dft": {"cubic_cell_side_angstrom": 10.326, "positions_angstrom": {"N": [[4.941, 6.365, 2.671], [8.205, 0.579, 1.168], [9.498, 1.944, 9.273]], "O": [[7.096, 0.131, 5.159], [9.345, 5.444, 6.297], [9.183, 2.902, 1.609], [1.745, 1.36, 4.952], [4.245, 7.323, 7.684], [9.689, 4.346, 9.091], [1.546, 6.561, 6.325], [8.697, 5.775, 3.926], [4.248, 4.717, 0.547], [3.783, 8.817, 2.959], [6.138, 3.228, 3.001], [6.765, 8.19, 9.084], [9.731, 0.617, 3.973], [1.769, 5.611, 3.956], [0.978, 7.786, 8.511], [3.553, 7.281, 4.982], [7.536, 0.975, 7.639], [6.724, 5.339, 5.57], [2.442, 6.401, 1.509], [7.2, 8.416, 1.198], [5.49, 9.644, 7.137], [1.039, 9.965, 10.198], [3.634, 1.985, 3.057], [6.021, 0.323, 2.581], [3.592, 4.774, 5.854], [8.4, 8.62, 3.548], [0.181, 5.182, 1.924], [8.144, 3.279, 4.944], [3.276, 1.216, 0.359], [1.655, 1.88, 8.666], [5.46, 10.165, 0.262], [4.288, 7.192, 10.278], [1.743, 0.364, 2.495], [9.96, 1.271, 6.576], [1.113, 2.972, 3.011], [0.768, 9.318, 5.638], [5.996, 5.108, 8.355], [8.492, 6.592, 8.648], [3.038, 9.905, 8.587], [1.156, 3.245, 0.422], [1.659, 4.456, 8.457], [7.609, 6.093, 0.552], [9.534, 9.711, 8.262], [5.52, 1.913, 6.177], [9.434, 8.238, 0.094], [8.058, 8.108, 5.991], [7.091, 2.92, 0.076], [0.504, 7.636, 2.898], [5.995, 8.073, 4.383]], "Sc": [[0.127, 5.827, 7.991], [3.926, 0.132, 2.009], [4.88, 8.875, 9.097], [7.666, 4.707, 9.379]], "Si": [[0.354, 0.553, 5.307], [8.477, 2.025, 0.319], [2.05, 1.697, 3.38], [4.531, 7.639, 3.698], [0.121, 8.904, 9.3], [7.92, 7.512, 10.025], [1.236, 6.244, 2.537], [7.373, 8.904, 4.767], [8.264, 4.85, 5.211], [6.761, 10.006, 1.244], [6.318, 0.601, 6.618], [9.131, 0.941, 7.946], [2.276, 0.673, 9.542], [0.671, 3.195, 9.168], [0.339, 3.587, 1.742], [2.641, 5.917, 5.293], [4.047, 6.222, 1.23]], "Y": [[7.224, 6.67, 2.612], [6.542, 6.974, 7.195], [9.956, 7.359, 5.012], [5.342, 3.654, 5.012], [3.843, 5.404, 8.656], [10.135, 9.649, 2.115], [2.551, 8.559, 6.9], [5.053, 2.847, 1.242], [7.782, 1.74, 3.449]]}}, "run_times": ["a learned potential's quench at 7 K/ps in LAMMPS, 4 melts to a run, 4 runs (398 to 401 atoms): 4,222 to 4,800 s each on 4 vCPUs (AMD EPYC).", "a learned potential's quench of 6 small cells in LAMMPS (82 atoms): 258 s on 4 vCPUs (AMD EPYC).", "r²SCAN relaxation, 6 runs (80 to 82 atoms): 28 to 106 s each on 16 vCPUs (AMD EPYC, Intel Xeon).", "r²SCAN single point, 6 runs (80 to 82 atoms): 6 to 19 s each on 16 vCPUs (AMD EPYC, Intel Xeon).", "HSE06 single point, 6 runs (80 to 82 atoms): 12 to 40 s each on 16 vCPUs (AMD EPYC, Intel Xeon)."]}